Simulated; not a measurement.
{"material": "Cmcm CaAg(001) on P4/nmm PrOI(001)", "family": "metals on semiconductors and insulators", "design": {"substrate": "PrOI", "film": "CaAg", "fit": 1}, "method": "One abrupt interface between two stoichiometric slabs in vacuum, at 0 K, with the film strained to the substrate. Indices are on the axes of each space group's standard setting. Each crystal was relaxed beforehand in r²SCAN+rVV10 in VASP. The learned potential PET-MAD ranked its faces and endings, and with D3 chose the arrangement, and but for magnetic metals and some other magnets set the film's thinning and inner displacements and each slab's far face, which DFT holds as they are. r²SCAN+rVV10 in our DFT code (PAW, 480 eV, dipole correction) relaxed up to 6 Å on each side of the interface, and the same atoms of each slab alone, for up to three pairs of endings. The values are those of the pair with the highest work of separation less the cost of its two cuts, which is the potential's less what the bare slabs gain in DFT. Band edges are those of the unstrained bulk crystals in HSE06, plus any spin–orbit shift from r²SCAN in VASP, lined up by the atoms' potentials in each slab's middle, and followed to the interface along any field there.", "check_against_measurements": {"summary": "The barriers were compared with published measurements on 249 pairs, whatever face was measured and with a pair's two barriers related by its measured gap, and were 0.45 eV off for electrons and 0.53 for holes (root mean square), with the largest misses on wide gaps. Their differences between two substrates under one metal beat predicting none, though for electrons only narrowly without the gaps of over 5 eV, but those between two metals on one substrate didn't: they were 0.44 eV off against 0.38, though 70% of those measured at 0.2 eV or more had the right sign. The works were compared with those of 62 pairs, mostly from liquid drops on ceramics or glass and then raised by 28% (the median by which the solid metals' calculated surface energies exceed their liquids' measured surface tensions), and were 0.76 J/m² too high on average, most of all on nitrides, SiC and diamond, and their differences were worse than predicting none (1.04 against 0.54 J/m²). The dipole is unchecked. Where two metals' barriers were calculated to differ by 0.65 eV or more, the measured difference was typically a third of that, so a ranking of metals is the calculation's, and may not hold in real contacts. The 25 electron barriers that were calculated at 0.6 eV or less, with 1.5 eV or more for holes, were 0.5 eV too low on average. About a fifth of the library was added after this comparison: most of its magnets, ordered alloys and semimetals, every crystal of over 24 atoms, and those with Pr, Nd or a noble gas. Eleven electron barriers with those metals, seven of them Cr's, were then 0.77 eV off, or 0.43 without Cr on BN, which was 2.2 eV too low. Three more were stopped unfinished.", "properties": {"electron barrier": {"bar": "missed, with an error in a change of substrate of 0.63 eV, against a bar of 0.40 and 1.31 for predicting no change", "least_change_taken_as_resolved": "0.65 eV"}, "hole barrier": {"bar": "missed, with an error in a change of substrate of 0.80 eV, against a bar of 0.40 and 1.71 for predicting no change", "least_change_taken_as_resolved": "0.8 eV"}}, "failed": {"a barrier's change between two metals on one substrate": "an error of 0.44 eV, against a bar of 0.40 and 0.38 for predicting no change", "work of separation": "an error in a change of 1.04 J/m², against a bar of 0.45 and 0.54 for predicting no change"}}, "known_limit": "Against measurements of liquid metals on crystals with a gap, this method's works of separation did worse than predicting no change. They are those of ideal, clean faces, and can be many times the measured ones, above all on diamond, SiC and nitrides.", "warnings": ["The 4f electrons of Pr are held in the core, as for a trivalent atom, by pslibrary's PAW files with an added f projector that was set by agreement with VASP.", "In real PrOI, 4f levels can lie inside this gap, which may then be narrower by over 1 eV, with a higher valence edge, and neither code has them.", "Nothing tests how far the two crystals would react in time, or whether this interface could be grown. Other faces, endings or oxygen contents can give very different values."], "substrate": {"formula": "PrOI", "space_group": "P4/nmm", "lattice_lengths_A": [4.105, 4.105, 9.232], "face": "(001)", "cells_in_the_ending": 1, "outer_planes_before_relaxing": "I, Pr at 1.9 Å", "on_the_relaxed_bare_face": "each element's outermost atom lies at a depth of 0.0 Å for I, 1.9 Å for Pr and 3.1 Å for O", "hse06_gap_eV": 4.32, "r2scan_rvv10_gap_without_spin_orbit_coupling_eV": 4.03, "spin_orbit_coupling_included": true, "bare_ionisation_energy_eV": 6.77, "bare_electron_affinity_eV": 2.45}, "film": {"formula": "CaAg", "space_group": "Cmcm", "lattice_lengths_A": [3.979, 11.276, 4.695], "face": "(001)", "cells_in_the_ending": 1, "outer_planes_before_relaxing": "CaAg, CaAg at 2.3 Å", "on_the_relaxed_bare_face": "each element's outermost atom lies at a depth of 0.0 Å for Ca and 0.0 Å for Ag", "note": "The lattice lengths are the unstrained crystal's, and the bare levels the strained film's.", "bare_work_function_eV": 3.15}, "fit": "3 cells of CaAg(001) on 4 of PrOI(001), with [3-10] along [100], in 67.4 Å² and 78 atoms; the film is strained by +3.0% and −2.8% in the plane and −0.2% along its normal", "values": {"electron_barrier_eV": 0.52, "hole_barrier_eV": 3.8, "work_of_separation_J_per_m2": 0.3, "shortest_distance_across_A": 3.35, "interface_dipole_eV": 0.18}, "standard_errors": {}, "definitions": {"electron_barrier_eV": "The substrate's conduction edge less the Fermi level.", "hole_barrier_eV": "The Fermi level less the substrate's valence edge.", "work_of_separation_J_per_m2": "The energy to part the interface into two relaxed slabs, with the film still strained.", "shortest_distance_across_A": "The shortest distance between an atom of the substrate and one of the film.", "interface_dipole_eV": "How far joining raises the film's levels against the substrate's, from where a common vacuum level puts them."}, "search": ["the learned potential PET-MAD, with D3's dispersion, relaxed 32 placings, and has a work of separation of 0.56 J/m² for this one", "PrOI ends, before relaxing and in one cell of its face, in I, Pr at 1.9 Å", "CaAg ends, before relaxing and in one cell of its face, in CaAg, CaAg at 2.3 Å", "the potential has no spin, and was given La in place of Pr"], "other_endings": [], "bonding": "shortest distance across 3.35 Å (Ca–I, the film's atom first); contacts within 1.17 times their covalent radii and 0.7 Å of both atoms' shortest: Ca–I 4.5 per nm² at 3.35–3.51 Å", "structure": {"cell_A": [[8.209, 0.0, 0.0], [0.0, 8.209, 0.0], [0.0, 0.0, 40.96]], "symbols": "I Pr O O Pr I I Pr O O Pr I I Pr O O Pr I I Pr O O Pr I I Pr O O Pr I I Pr O O Pr I I Pr O O Pr I I Pr O O Pr I Ca Ag Ca Ag Ca Ag Ca Ag Ca Ag Ca Ag Ca Ag Ca Ag Ca Ag Ca Ag Ca Ag Ca Ag Ca Ag Ca Ag Ca Ag", "substrate_atoms": 48, "positions_from_the_learned_potential_A": [[2.05, 8.21, 6.65], [0.0, 2.05, 8.59], [0.0, 8.21, 9.8], [2.06, 2.05, 9.8], [2.05, 0.0, 11.01], [0.0, 2.05, 12.89], [2.05, 0.0, 16.01], [0.0, 2.05, 17.89], [0.0, 8.21, 19.16], [2.06, 2.05, 19.17], [2.06, 8.21, 20.31], [8.2, 2.07, 22.33], [2.05, 4.1, 6.65], [0.0, 6.15, 8.59], [0.0, 4.1, 9.8], [2.06, 6.15, 9.8], [2.05, 4.1, 11.01], [0.0, 6.16, 12.89], [2.05, 4.1, 16.01], [0.0, 6.16, 17.89], [0.0, 4.11, 19.15], [2.05, 6.16, 19.15], [2.05, 4.11, 20.31], [0.0, 6.16, 22.29], [6.16, 8.21, 6.65], [4.11, 2.05, 8.59], [4.11, 8.21, 9.8], [6.16, 2.05, 9.8], [6.16, 0.0, 11.01], [4.1, 2.05, 12.89], [6.16, 0.0, 16.01], [4.1, 2.05, 17.89], [4.11, 0.0, 19.16], [6.16, 2.05, 19.16], [6.16, 0.0, 20.32], [4.14, 2.01, 22.45], [6.16, 4.1, 6.65], [4.11, 6.15, 8.59], [4.11, 4.1, 9.8], [6.16, 6.15, 9.8], [6.16, 4.1, 11.01], [4.1, 6.16, 12.89], [6.16, 4.1, 16.01], [4.1, 6.16, 17.89], [4.11, 4.1, 19.17], [6.16, 6.16, 19.16], [6.16, 4.1, 20.31], [4.09, 6.16, 22.33], [3.64, 7.99, 34.31], [1.33, 2.07, 34.3], [0.48, 0.19, 32.05], [2.79, 6.1, 32.06], [3.61, 8.03, 29.75], [1.27, 2.12, 29.75], [0.49, 0.18, 27.46], [2.83, 6.13, 27.41], [3.65, 8.01, 25.08], [1.37, 2.07, 25.24], [0.9, 5.25, 34.31], [6.8, 7.55, 34.3], [5.95, 5.66, 32.05], [0.06, 3.36, 32.06], [0.87, 5.3, 29.75], [6.74, 7.59, 29.75], [5.96, 5.64, 27.47], [0.04, 3.33, 27.41], [0.9, 5.25, 25.21], [6.79, 7.54, 25.2], [6.37, 2.51, 34.31], [4.07, 4.81, 34.3], [3.21, 2.93, 32.05], [5.53, 0.62, 32.06], [6.34, 2.56, 29.75], [4.0, 4.86, 29.75], [3.22, 2.92, 27.47], [5.52, 0.62, 27.4], [6.36, 2.5, 25.09], [4.09, 4.78, 25.24]], "relaxed_positions_A": [[2.05, 8.21, 6.65], [0.0, 2.05, 8.59], [0.0, 8.21, 9.8], [2.06, 2.05, 9.8], [2.05, 0.0, 11.01], [0.0, 2.05, 12.89], [2.05, 0.0, 16.01], [0.0, 2.05, 17.89], [0.0, 8.21, 19.08], [2.05, 2.05, 19.09], [2.06, 8.21, 20.25], [8.18, 2.06, 22.15], [2.05, 4.1, 6.65], [0.0, 6.15, 8.59], [0.0, 4.1, 9.8], [2.06, 6.15, 9.8], [2.05, 4.1, 11.01], [0.0, 6.16, 12.89], [2.05, 4.1, 16.01], [0.0, 6.16, 17.89], [-0.0, 4.1, 19.07], [2.05, 6.16, 19.07], [2.05, 4.11, 20.25], [0.01, 6.14, 22.13], [6.16, 8.21, 6.65], [4.11, 2.05, 8.59], [4.11, 8.21, 9.8], [6.16, 2.05, 9.8], [6.16, 0.0, 11.01], [4.1, 2.05, 12.89], [6.16, 0.0, 16.01], [4.1, 2.05, 17.89], [4.1, 0.0, 19.08], [6.15, 2.05, 19.08], [6.15, 0.0, 20.25], [4.11, 2.04, 22.2], [6.16, 4.1, 6.65], [4.11, 6.15, 8.59], [4.11, 4.1, 9.8], [6.16, 6.15, 9.8], [6.16, 4.1, 11.01], [4.1, 6.16, 12.89], [6.16, 4.1, 16.01], [4.1, 6.16, 17.89], [4.1, 4.1, 19.09], [6.16, 6.16, 19.08], [6.16, 4.1, 20.25], [4.1, 6.19, 22.15], [3.65, 7.97, 34.34], [1.35, 2.06, 34.33], [0.49, 0.18, 32.08], [2.81, 6.08, 32.09], [3.62, 8.02, 29.77], [1.28, 2.11, 29.77], [0.5, 0.18, 27.47], [2.84, 6.1, 27.44], [3.66, 7.96, 25.14], [1.39, 2.06, 25.21], [0.91, 5.24, 34.34], [6.82, 7.53, 34.33], [5.96, 5.65, 32.08], [0.07, 3.34, 32.09], [0.88, 5.28, 29.77], [6.75, 7.58, 29.77], [5.96, 5.64, 27.47], [0.06, 3.31, 27.44], [0.89, 5.26, 25.25], [6.79, 7.55, 25.18], [6.39, 2.5, 34.34], [4.08, 4.8, 34.33], [3.23, 2.91, 32.08], [5.54, 0.61, 32.09], [6.36, 2.55, 29.77], [4.02, 4.84, 29.77], [3.22, 2.92, 27.47], [5.54, 0.6, 27.44], [6.41, 2.48, 25.14], [4.09, 4.76, 25.21]], "largest_force_eV_per_A": 0.059}, "run_times": ["structure search with the learned potential PET-MAD and D3 (78 atoms): 124 s on 16 vCPUs (AMD EPYC).", "r²SCAN+rVV10 potentials and edges of a bulk crystal in our DFT code (6 atoms): 8 s on 16 vCPUs (Intel Xeon).", "HSE06 band edges of a bulk crystal in our DFT code (6 atoms): 26 s on 16 vCPUs (AMD EPYC).", "r²SCAN+rVV10 relaxation of a slab in our DFT code, 3 runs (30 to 78 atoms): 17 to 223 s each on 16 vCPUs (AMD EPYC).", "r²SCAN+rVV10 single point of a slab in our DFT code, 2 runs (48 to 78 atoms): 30 to 206 s each on 16 vCPUs (AMD EPYC).", "r²SCAN+rVV10 single point of a slab in our DFT code (30 atoms): 62 s on 16 vCPUs (AMD EPYC)."]}